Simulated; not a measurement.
{"series": "On bare Cu₂O(111), a reagent hands one F to one Cu atom, while the rest of it bonds to an O atom", "what_changes": "the reagent", "about": "These values are gathered from the members' own records, and the series may have further members that aren't given here. A pair of members is compared in the methods that have both. The methods disagree on it if two put it in opposite orders, each by more than any stated margin, and it's otherwise too close to tell if one is within that margin. Signs are counted likewise. A percentage is null where the mean size is within the margin. Agreement between methods doesn't show that they're right.", "quantities": [{"quantity": "the reaction energy, in eV", "methods_and_checks": ["A model of a step in thermal atomic layer etching. Materials and reagents are varied systematically, so this pair needn't be a known or workable etch. A star marks what is bound to the surface. Each gas is the one written molecule, though some would condense or form dimers, as those of Al and Ga do strongly. Plane-wave PAW DFT on slabs in the DFT code, with no zero-point terms. A learned potential proposed the structures, r²SCAN+rVV10 converged them, and any other method is a single point on those. This sort of step hasn't been checked against measurements on surfaces. RPBE has no dispersion term, so can put a state that dispersion binds, as it does a large adsorbed molecule, far too high. The methods' agreement is therefore also counted without it. A search with twice the effort and another seed led DFT to a highest saddle or a product over 0.1 eV lower in 8 of 28 repeated cases (by up to 1.19 eV), and to another sort of outcome in 3. On bare oxides alone, it found a lower one in 4 of 7. Products in which the halogen has also taken the site of one of the surface's O weren't sought, so the series leave out the few that turned up. "], "members": [{"member": "NbF₅", "note": "O* + NbF₅ → O–NbF₄* + F*. In its product 4 of the slab's own bonds to O have also parted. RPBE is less sure here. It's to the lowest product that was found, and not the path's own. Its own record lists a doubt.", "r²SCAN+rVV10": -2.02, "HSE06-D3(BJ)": -1.19, "rev-vdW-DF2": -1.46, "RPBE": -0.59}, {"member": "SF₄", "note": "O* + SF₄ → O–SF₃* + F*. It's to the lowest product that was found, and not the path's own. Its own record lists a doubt.", "r²SCAN+rVV10": -1.28, "HSE06-D3(BJ)": -1.14, "rev-vdW-DF2": -0.89, "RPBE": -0.12}], "agreement": {"margin": 0.03, "all methods but RPBE": {"on_each_member's_sign": {"agree": 2, "disagree": 0}, "on_each_pair's_order": {"agree": 1, "disagree": 0}}, "all methods": {"on_each_member's_sign": {"agree": 2, "disagree": 0}, "on_each_pair's_order": {"agree": 1, "disagree": 0}}, "HSE06-D3(BJ) against r²SCAN+rVV10": {"on_each_member's_sign": {"agree": 2, "disagree": 0}, "on_each_pair's_order": {"agree": 1, "disagree": 0}, "mean_difference": 0.485, "mean_absolute_difference_as_percent_of_the_mean_size": 29.4, "mean_absolute_difference_in_changes_between_members_as_percent_of_their_mean_size": 93.2}, "rev-vdW-DF2 against r²SCAN+rVV10": {"on_each_member's_sign": {"agree": 2, "disagree": 0}, "on_each_pair's_order": {"agree": 1, "disagree": 0}, "mean_difference": 0.475, "mean_absolute_difference_as_percent_of_the_mean_size": 28.8, "mean_absolute_difference_in_changes_between_members_as_percent_of_their_mean_size": 23.0}, "RPBE against r²SCAN+rVV10": {"on_each_member's_sign": {"agree": 2, "disagree": 0}, "on_each_pair's_order": {"agree": 1, "disagree": 0}, "mean_difference": 1.3, "mean_absolute_difference_as_percent_of_the_mean_size": 78.5, "mean_absolute_difference_in_changes_between_members_as_percent_of_their_mean_size": 36.5}}}]}